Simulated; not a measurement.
{"formula": "CaTi2Al20", "space_group": "Fd-3m", "property": "plasma frequency and Fermi velocity", "method": {"name": "r²SCAN", "program": "The DFT code and BoltzTraP2 26.3.1", "known_error": "In our tests on 28 metals, its plasma frequencies missed the measured ones by 13% in the median and were mostly too high, most of all in the magnets Fe and FeSn, at 1.7 and 2.6 times the measured."}, "notes": ["BoltzTraP2 interpolated the bands from 511 irreducible k-points. The sums over the Fermi surface are at 300 K, without spin–orbit coupling. The plasma frequency is Drude's, unscreened. All electrons are taken to have one mean free path λ, which isn't calculated. Correlations that make electrons heavier are left out."], "structure": {"origin_choice": 2, "cell": {"a": 14.601}, "sites": [["Ca", "8a", 0.125, 0.125, 0.125], ["Ti", "16d", 0.5, 0.5, 0.5], ["Al", "16c", 0, 0, 0], ["Al", "48f", 0.4863, 0.125, 0.125], ["Al", "96g", 0.0593, 0.0593, 0.325]], "relaxed_in": "r²SCAN", "starting_structure": "a guess, made by putting other elements into another crystal's structure, and relaxing or resizing it with learned potentials"}, "values": {"plasma_frequency_eV": 2.91, "rms_fermi_velocity_1e5_m_per_s": 4.14, "resistivity_times_mean_free_path_1e-16_ohm_m2": 27.8}, "ground_state": {"method": "r²SCAN", "program": "dft", "energy_above_hull_meV_per_atom": 0, "magnetic_order": "none"}, "notes_on_the_results": {"notes": ["On their own k-mesh, these sums have 0.32 states per eV and atom at the Fermi level."]}, "run_times": {"this_property": ["r²SCAN single point with band energies, 11 runs (46 atoms, 4×4×4 k-mesh): from 13 s (bands at 20 k-points) to 93 s (bands at 511 k-points) on 16 vCPUs (AMD EPYC), summing to 9.7 min.", "BoltzTraP2, band interpolation and Boltzmann transport, 6 runs (46 atoms): from 3 s (11 bands, 10 irreducible k-points) to 9 s (12 bands, 511 irreducible k-points) on 4 vCPUs, summing to 25 s.", "Together these used 2.6 vCPU-hours."]}}